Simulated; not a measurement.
{"formula": "Ba2Sb2Se5", "space_group": "P2_1", "property": "Bader charges", "method": {"name": "r²SCAN+rVV10, with Bader's analysis of the density", "program": "our DFT code", "known_error": "In our tests on over 100 crystals, our DFT code's and VASP's mean charges of an element differed by 0.01 e in the median, and by about 0.3 e at most, in perchlorates, where our DFT code's match a calculation with all the electrons."}, "notes": ["Sites are numbered by element in the order of the structure's list, and are given only where an element's atoms differ by 0.05 e or more.", "A Bader charge is not an oxidation state: in a salt it's usually smaller, and in an alloy it also counts how the atoms share the space.", "Our own script averages the atoms' charges, and gives any maximum of the density on a bond between two like atoms of a non-metal or metalloid to those atoms.", "The values leave out spin–orbit coupling.", "The remaining notes are on the crystal's structure and ground state.", "The gap in r²SCAN+rVV10 is typically 20 to 30% too narrow, by our tests."], "values": {"mean_charges_e": {"Ba": 1.49, "Sb": 0.86, "Se": -0.94}, "charges_of_unlike_sites_e": {"Sb1": 1.01, "Sb2": 0.84, "Sb3": 0.8, "Sb4": 0.78, "Se1": -0.83, "Se2": -1.01, "Se3": -0.98, "Se4": -0.85, "Se5": -0.99, "Se6": -0.9, "Se7": -0.99, "Se8": -0.96, "Se9": -1.0, "Se10": -0.9}, "mean_basin_volumes_Å3": {"Ba": 28.3, "Sb": 24.5, "Se": 35.3}}, "structure": {"cell": {"a": 9.585, "b": 12.673, "c": 10.418, "beta": 116.89}, "sites": [["Ba", "2a", 0.0758, 0, 0.155], ["Ba", "2a", 0.1693, 0.3467, 0.3517], ["Ba", "2a", 0.3136, 0.8438, 0.6443], ["Ba", "2a", 0.4203, 0.5094, 0.8547], ["Sb", "2a", 0.1381, 0.1935, 0.7445], ["Sb", "2a", 0.2513, 0.6606, 0.2457], ["Sb", "2a", 0.2814, 0.774, 0.9965], ["Sb", "2a", 0.4673, 0.0767, 0.4906], ["Se", "2a", 0.0293, 0.2341, 0.9407], ["Se", "2a", 0.077, 0.3776, 0.6291], ["Se", "2a", 0.1275, 0.6762, 0.759], ["Se", "2a", 0.1482, 0.6066, 0.4349], ["Se", "2a", 0.2007, 0.9605, 0.8949], ["Se", "2a", 0.2156, 0.0881, 0.5143], ["Se", "2a", 0.2808, 0.484, 0.1323], ["Se", "2a", 0.3824, 0.177, 0.2581], ["Se", "2a", 0.4438, 0.8876, 0.3857], ["Se", "2a", 0.4481, 0.269, 0.9936]], "relaxed_in": "r²SCAN+rVV10", "starting_structure": "a guess, made by putting other elements into another crystal's structure, and relaxing or resizing it with learned potentials"}, "ground_state": {"method": "r²SCAN+rVV10", "program": "our DFT code", "energy_above_hull_meV_per_atom": 3, "magnetic_order": "none"}, "run_times": {"this_property": ["Our DFT code, r²SCAN+rVV10 single point with Bader charges (36 atoms, 40 k-points): 1.8 min on 16 vCPUs (Intel Xeon)."]}}